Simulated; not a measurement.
{"material": "amorphous Sb₁₀As₉Si₅S₇₆", "family": "chalcogenide glasses", "design": {"Ge": 0, "As": 9, "Sb": 10, "Si": 5, "Ga": 0, "chalcogens": {"S": 100}}, "nominal_atomic_percent": {"Sb": 10, "As": 9, "Si": 5, "S": 76.0}, "method": "One small cell of this glass. Two learned potentials were used, both NEPs fitted to r²SCAN-D3. The second is the first, fitted further with 1,739 structures of Sb with S, Se or Te. The second quenched this cell from the melt, at the density of its own larger glasses. The first's quench, which is also among the runs, only gave the glass's own record its density. r²SCAN-D3 in the DFT code relaxed the atoms without spin, with the volume held, and HSE06 was run on the result. A gap lies between a cell's highest filled and lowest empty levels at Γ. The gap without tail states leaves about four orbitals per hundred atoms out of each band. The formation energy is from the elements' crystals, with no correction. The quench is many orders of magnitude faster than any real melt's, and the glass has no hydrogen or pores, so a deposited film may be denser or lighter. This composition may crystallise or unmix when it is really melted. The potentials' structures are approximate, which can leave the gaps a little too narrow, and the second's haven't been compared with measurements. No glass with Sb and without Ge was compared with measurements.", "check_against_measurements": "None of these values has been checked against measurements.", "atoms_in_the_cell": {"As": 7, "S": 62, "Sb": 9, "Si": 4}, "shows_crystalline_order": false, "formation_energy_ev_per_atom": -0.131, "r2scan_gap_ev": null, "r2scan_gap_without_tail_states_ev": 2.326, "hse06_gap_ev": null, "hse06_gap_without_tail_states_ev": 2.992, "relaxation": {"converged": true, "largest_force_left_ev_per_angstrom": 0.027}, "structure_from_the_learned_potential": {"cubic_cell_side_angstrom": 13.134, "positions_angstrom": {"As": [[9.26, 4.283, 13.109], [2.806, 7.381, 2.739], [4.202, 3.915, 7.4], [1.965, 1.783, 4.405], [1.449, 12.246, 11.798], [9.386, 12.699, 1.744], [5.58, 0.781, 6.78]], "S": [[7.631, 11.085, 5.102], [5.105, 4.862, 2.498], [9.847, 9.58, 10.268], [1.673, 10.983, 6.889], [0.006, 11.785, 10.086], [12.538, 7.867, 11.078], [6.658, 3.563, 12.68], [2.631, 9.235, 10.422], [3.557, 1.347, 2.765], [4.042, 5.775, 6.038], [2.451, 0.736, 1.122], [4.579, 2.502, 5.672], [7.657, 12.322, 8.752], [10.044, 12.385, 12.697], [9.829, 2.748, 11.457], [3.873, 7.335, 7.371], [8.235, 10.073, 3.421], [11.329, 3.833, 3.973], [9.685, 12.506, 8.44], [1.736, 3.919, 3.812], [10.015, 1.361, 8.09], [9.159, 1.745, 6.277], [4.818, 6.778, 9.105], [3.492, 12.622, 9.451], [11.555, 11.064, 13.031], [10.921, 7.429, 4.148], [4.284, 12.403, 5.744], [9.381, 2.804, 1.741], [8.05, 6.489, 9.762], [7.412, 12.977, 10.691], [2.336, 10.182, 12.229], [0.102, 4.513, 9.446], [3.849, 7.526, 0.719], [0.74, 7.956, 5.859], [5.468, 5.118, 12.148], [7.211, 7.277, 1.021], [2.325, 2.725, 11.715], [4.481, 1.174, 8.809], [1.445, 5.966, 8.935], [3.628, 1.537, 12.751], [6.887, 5.152, 3.532], [8.252, 6.031, 2.313], [7.668, 11.167, 1.776], [4.844, 9.931, 3.198], [11.386, 5.241, 0.399], [8.036, 1.321, 1.252], [11.011, 6.629, 7.837], [12.926, 2.446, 6.482], [10.228, 0.631, 4.912], [6.544, 9.803, 10.937], [6.374, 3.922, 8.07], [0.052, 0.825, 3.433], [0.024, 12.197, 0.472], [2.82, 9.641, 3.09], [0.742, 6.824, 1.942], [8.433, 9.26, 11.637], [11.333, 10.064, 6.587], [6.176, 11.644, 11.663], [1.623, 4.083, 13.055], [12.655, 10.126, 3.377], [11.819, 2.295, 11.586], [7.347, 6.906, 6.518]], "Sb": [[0.008, 4.689, 5.415], [1.302, 12.919, 8.301], [11.305, 5.893, 10.195], [1.691, 7.023, 11.197], [9.011, 8.057, 8.093], [12.565, 3.099, 0.683], [0.188, 9.292, 7.855], [11.828, 8.27, 2.032], [5.37, 10.177, 5.621]], "Si": [[6.64, 5.999, 8.293], [12.178, 8.896, 5.036], [5.429, 6.153, 0.878], [11.896, 1.906, 4.694]]}}, "structure_relaxed_by_dft": {"cubic_cell_side_angstrom": 13.134, "positions_angstrom": {"As": [[8.745, 3.8, 12.896], [3.513, 7.792, 2.68], [4.054, 4.029, 6.935], [1.701, 1.628, 4.639], [1.625, 11.869, 11.861], [9.825, 12.565, 1.804], [5.407, 0.773, 6.617]], "S": [[7.517, 11.666, 5.01], [5.415, 4.528, 2.298], [9.469, 9.604, 9.395], [0.186, 11.962, 6.892], [13.129, 11.876, 10.374], [12.794, 7.811, 11.157], [6.627, 3.216, 12.261], [2.409, 9.251, 9.46], [3.115, 0.522, 3.192], [4.352, 6.012, 5.747], [2.445, 0.347, 1.294], [4.68, 2.58, 5.318], [7.298, 12.297, 8.999], [10.495, 12.303, 12.759], [9.753, 2.154, 11.679], [3.711, 7.36, 7.115], [8.637, 10.305, 3.927], [11.124, 3.918, 3.99], [9.236, 13.045, 8.882], [1.734, 3.77, 3.901], [9.277, 1.88, 8.328], [8.741, 2.005, 6.334], [5.162, 7.508, 8.675], [3.226, 12.836, 9.172], [11.565, 10.562, 12.835], [11.295, 7.229, 3.896], [4.003, 12.269, 6.023], [8.754, 2.675, 1.792], [8.062, 6.237, 9.665], [6.297, 12.767, 10.695], [3.063, 10.163, 11.181], [0.289, 4.392, 9.951], [4.061, 7.457, 0.457], [0.687, 8.483, 6.13], [5.741, 5.062, 11.993], [7.316, 7.269, 1.356], [2.429, 2.605, 12.077], [4.276, 1.347, 8.612], [1.376, 5.672, 8.73], [3.708, 1.564, 0.135], [6.839, 5.223, 3.679], [8.337, 5.824, 2.451], [8.47, 10.731, 1.931], [4.957, 10.747, 2.586], [11.679, 5.493, 0.498], [8.031, 0.799, 1.443], [11.445, 6.36, 7.989], [12.635, 2.742, 6.666], [10.015, 0.764, 5.284], [6.829, 9.544, 11.471], [6.09, 4.109, 8.042], [12.911, 0.841, 3.692], [0.304, 10.983, 0.417], [3.033, 10.005, 2.659], [1.443, 6.984, 2.866], [8.861, 9.095, 11.24], [10.656, 9.658, 6.416], [6.839, 11.43, 12.226], [1.633, 4.142, 0.05], [12.531, 10.262, 3.449], [11.757, 2.615, 11.592], [7.774, 6.96, 6.377]], "Sb": [[13.05, 4.795, 5.291], [0.858, 0.332, 8.682], [11.553, 5.703, 10.956], [1.952, 7.089, 10.652], [9.464, 7.481, 8.049], [12.556, 3.277, 0.837], [12.747, 9.775, 7.937], [12.567, 8.226, 1.992], [5.379, 10.461, 5.013]], "Si": [[6.678, 6.136, 8.069], [12.074, 8.888, 4.982], [5.62, 6.048, 0.782], [11.659, 2.068, 4.899]]}}, "notes_on_the_results": {"why_null": "Values of r2scan_gap_ev and hse06_gap_ev that aren't known to be sound are left out."}, "run_times": ["the first learned potential's quench at 0.5 K/ps in LAMMPS, 4 melts to a run, 4 runs (400 atoms): 6,314 to 6,529 s each on 4 vCPUs (AMD EPYC).", "the second learned potential's quench at 0.5 K/ps in LAMMPS, 16 melts to a run: 5,709 s on 16 vCPUs (AMD EPYC).", "the second learned potential's quench of small cells in LAMMPS, 6 cells to a run: 131 s on 8 vCPUs (AMD EPYC).", "r²SCAN-D3 relaxation of the atoms in the DFT code, 6 cells to a run: 441 s on 16 vCPUs (Intel Xeon).", "HSE06 single point, 6 cells to a run: 129 s on 16 vCPUs (Intel Xeon).", "r²SCAN-D3 single point, 6 cells to a run: 76 s on 16 vCPUs (Intel Xeon)."]}